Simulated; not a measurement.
{"formula": "BaZr2O5", "space_group": "C2/m", "property": "effective masses", "method": {"name": "r²SCAN without spin–orbit coupling or phonons, as the bare bands' conductivity masses, averaged over each edge's carriers at 300 K", "program": "The DFT code and BoltzTraP2 26.3.1", "known_error": "We have no test on bands as narrow as its holes', whose masses depend strongly on the functional, and whose real carriers often hop as small polarons, while in our tests the electrons' masses of 12 semiconductors were 8% off HSE06's."}, "notes": ["A carrier's mass is the harmonic mean over directions.", "The distance to the next band is the least at one k-point, among the states within 0.1 eV of the edge.", "Values are capped at 50 mₑ. A heavier mass is only rough, and the interpolation's noise can make it far too light.", "Coordinates of k are in the reciprocal axes of the conventional cell.", "The remaining notes are on the crystal's structure and ground state.", "The gap in r²SCAN is typically 20 to 30% too narrow, by our tests."], "values": {"electron_mass_mₑ": 1.3, "electron_masses_by_direction_mₑ": {"along b": 0.8, "at 21° from the normal to the bc plane": 1.4, "at 21° from c": 2.5}, "electron_density_of_states_mass_mₑ": 1.3, "effective_density_of_conduction_states_at_300_K_per_cm3": 3.9e+19, "conduction_bottom_at": "zone-boundary point k = (1, 0, −0.5)", "distance_to_the_next_conduction_band_eV": 0.23, "hole_mass_mₑ": 4.9, "hole_masses_by_direction_mₑ": {"along b": 3.0, "along c": 3.6, "normal to the bc plane": "over 50"}, "hole_density_of_states_mass_mₑ": 5.7, "effective_density_of_valence_states_at_300_K_per_cm3": 3.4e+20, "valence_top_at": "zone-boundary point k = (0.5, 0.5, −0.5)", "distance_to_the_next_valence_band_eV": 0.31}, "structure": {"cell": {"a": 18.38, "b": 4.127, "c": 9.874, "beta": 102.17}, "sites": [["Ba", "2a", 0, 0, 0], ["Ba", "4i", 0.1494, 0, 0.5028], ["Zr", "4i", 0.2924, 0, 0.1292], ["Zr", "4i", 0.3421, 0, 0.8159], ["Zr", "4i", 0.4624, 0, 0.2915], ["O", "2d", 0, 0.5, 0.5], ["O", "4i", 0.0379, 0, 0.7231], ["O", "4i", 0.1765, 0, 0.1629], ["O", "4i", 0.2377, 0, 0.8991], ["O", "4i", 0.2983, 0, 0.6196], ["O", "4i", 0.35, 0, 0.3198], ["O", "4i", 0.3873, 0, 0.0617], ["O", "4i", 0.4497, 0, 0.8111]], "relaxed_in": "r²SCAN", "starting_structure": "a guess, made by putting other elements into another crystal's structure, and relaxing or resizing it with learned potentials"}, "ground_state": {"method": "r²SCAN", "program": "dft", "energy_above_hull_meV_per_atom": 88, "magnetic_order": "none"}, "notes_on_the_results": {"notes": ["Holes, whose edge lies at the zone-boundary point k = (0.5, 0.5, −0.5): 2.96 mₑ along b, 3.65 along c and 6600 normal to the bc plane, with a harmonic mean of 4.90. Their density-of-states mass, with all bands and valleys, is 5.71 mₑ. At the edge's own wavevector, the next band lies 0.41 eV lower. Among the states within 0.1 eV of the edge, that vertical distance falls to about 0.31 eV."]}, "run_times": {"this_property": ["r²SCAN single point with band energies, 5 runs (24 atoms, 24 k-points): from 10 s (bands at 50 k-points) to 26 s (bands at 285 k-points) on 16 vCPUs (AMD EPYC), summing to 1.8 min.", "r²SCAN single point with band energies (24 atoms, 24 k-points, bands at 1 k-point): 10 s on 4 vCPUs (AMD EPYC).", "BoltzTraP2, band interpolation and Boltzmann transport (24 atoms, 5 bands, 427 irreducible k-points): 7 s on 4 vCPUs (Intel Xeon).", "Together these used 29 vCPU-minutes."]}}